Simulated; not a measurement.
{"formula": "Cs3NaSi4", "space_group": "Cmcm", "property": "effective masses", "method": {"name": "r²SCAN without spin–orbit coupling or phonons, as the bare bands' conductivity masses, averaged over each edge's carriers at 300 K", "program": "The DFT code and BoltzTraP2 26.3.1", "known_error": "In our tests against HSE06 with spin–orbit coupling, r²SCAN's mean masses were 8% off for the electrons of 12 semiconductors and 13% off for the holes of nine, which were mostly too light."}, "notes": ["A carrier's mass is the harmonic mean over directions.", "The distance to the next band is the least at one k-point, among the states within 0.1 eV of the edge.", "Coordinates of k are in the reciprocal axes of the conventional cell.", "The remaining notes are on the crystal's structure and ground state.", "The gap in r²SCAN is typically 20 to 30% too narrow, by our tests."], "structure": {"cell": {"a": 6.867, "b": 16.041, "c": 10.181}, "sites": [["Cs", "4c", 0, 0.2395, 0.25], ["Cs", "8f", 0, 0.3869, 0.5534], ["Na", "4a", 0, 0, 0], ["Si", "8f", 0, 0.1636, 0.6328], ["Si", "8g", 0.1805, 0.9428, 0.25]], "relaxed_in": "r²SCAN", "starting_structure": "a guess, made by putting other elements into another crystal's structure, and relaxing or resizing it with learned potentials"}, "values": {"electron_mass_mₑ": 0.46, "electron_masses_by_direction_mₑ": {"along a": 0.43, "along b": 0.44, "along c": 0.53}, "electron_density_of_states_mass_mₑ": 0.46, "effective_density_of_conduction_states_at_300_K_per_cm3": 7.7e+18, "conduction_bottom_at": "zone-boundary point k = (0, 1, 0)", "distance_to_the_next_conduction_band_eV": 0.55, "hole_mass_mₑ": 2.9, "hole_masses_by_direction_mₑ": {"along a": 1.4, "along b": 5.9, "along c": 7.2}, "hole_density_of_states_mass_mₑ": 7.4, "effective_density_of_valence_states_at_300_K_per_cm3": 5e+20, "valence_top_at": "near k = (0.38, 0, 0.22)", "distance_to_the_next_valence_band_eV": 0.0}, "ground_state": {"method": "r²SCAN", "program": "dft", "energy_above_hull_meV_per_atom": 10, "magnetic_order": "none"}, "run_times": {"this_property": ["r²SCAN single point with band energies, 6 runs (16 atoms, 24 k-points): from 11 s (bands at 27 k-points) to 51 s (bands at 320 k-points) on 16 vCPUs (Intel Xeon), summing to 2.7 min.", "r²SCAN single point with band energies (16 atoms, 24 k-points, bands at 1 k-point): 17 s on 4 vCPUs (Intel Xeon).", "BoltzTraP2, band interpolation and Boltzmann transport (16 atoms, 6 bands, 457 irreducible k-points): 6 s on 4 vCPUs (AMD EPYC).", "Together these used 45 vCPU-minutes."]}}